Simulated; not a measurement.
{"material": "amorphous Si₇₉Al₁₄La₇ oxide", "family": "silicate, aluminate and oxynitride glasses", "design": {"Al": 14, "Mg": 0, "Sr": 0, "La": 7, "Y": 0, "Sc": 0, "Ta": 0, "Ti": 0, "nitrogen": 0}, "nominal_atomic_percent": {"Si": 27.29, "Al": 4.84, "La": 2.42, "O": 65.46}, "method": "One small cell of this glass, which a learned potential quenched from the melt. r²SCAN in the DFT code relaxed the atoms without spin, in a cell whose volume the potential had set, and HSE06 was run on the result. A gap lies between a cell's highest filled and lowest empty levels at Γ, so tail and defect states count. The formation energy is from the elements' crystals and O₂ and N₂ molecules, with no correction. The quench is many orders of magnitude faster than any real melt's, and the glass has no hydrogen or pores, so a deposited film may be denser or lighter. This composition may crystallise or unmix when it is really melted.", "check_against_measurements": "None of these values has been checked against measurements.", "atoms_in_the_cell": {"Al": 4, "La": 2, "O": 53, "Si": 22}, "shows_crystalline_order": false, "formation_energy_ev_per_atom": -3.006, "r2scan_gap_ev": 4.198, "hse06_gap_ev": 6.148, "relaxation": {"converged": true, "steps": 7, "energy_change_ev": -0.092, "largest_force_left_ev_per_angstrom": 0.061}, "structure_from_the_learned_potential": {"cubic_cell_side_angstrom": 10.656, "positions_angstrom": {"Al": [[7.672, 5.309, 6.878], [8.071, 0.019, 1.964], [7.57, 1.654, 10.315], [5.957, 2.712, 1.529]], "La": [[10.215, 7.845, 2.094], [1.441, 7.497, 5.588]], "O": [[7.324, 1.772, 5.303], [2.848, 9.258, 7.191], [5.936, 0.292, 6.796], [7.363, 1.598, 1.555], [0.399, 3.778, 8.635], [3.162, 0.968, 5.932], [8.606, 6.551, 7.745], [7.09, 9.262, 2.249], [8.478, 10.604, 0.188], [4.516, 9.65, 2.116], [9.056, 8.146, 10.037], [9.323, 10.181, 3.203], [9.452, 2.28, 4.135], [0.311, 1.298, 2.12], [10.512, 6.173, 9.5], [4.397, 7.486, 6.326], [3.78, 3.082, 4.478], [1.249, 0.656, 7.672], [1.875, 7.226, 3.203], [0.75, 1.734, 10.243], [3.147, 0.731, 3.369], [5.604, 3.9, 2.726], [5.51, 7.9, 3.954], [9.576, 1.639, 6.696], [9.319, 5.863, 2.112], [2.392, 5.214, 9.488], [4.622, 1.627, 1.358], [3.121, 4.853, 2.621], [0.353, 3.872, 2.855], [1.314, 2.108, 4.501], [5.08, 5.43, 10.034], [7.783, 5.807, 10.132], [6.601, 3.371, 10.604], [2.454, 0.171, 0.945], [1.032, 5.806, 1.29], [10.081, 3.851, 0.449], [5.3, 9.155, 8.386], [3.329, 6.762, 0.817], [6.771, 6.316, 5.774], [6.693, 4.52, 8.122], [8.947, 2.253, 9.46], [4.534, 5.565, 4.619], [3.881, 0.678, 8.405], [5.842, 10.515, 4.202], [7.999, 9.831, 5.493], [1.215, 5.993, 7.188], [9.994, 8.043, 4.452], [10.553, 10.022, 5.846], [3.588, 7.35, 8.893], [0.186, 9.885, 0.28], [9.701, 10.188, 8.419], [8.548, 4.038, 6.04], [6.389, 0.813, 9.367]], "Si": [[10.432, 4.806, 1.674], [2.431, 6.197, 2.059], [0.947, 0.661, 0.753], [2.887, 1.75, 4.565], [9.407, 9.542, 4.727], [6.775, 0.281, 5.45], [5.739, 9.274, 3.122], [9.504, 9.72, 9.945], [5.404, 6.813, 5.17], [0.198, 2.363, 3.372], [3.627, 6.148, 9.983], [10.395, 0.353, 7.175], [4.118, 8.294, 7.725], [2.763, 0.276, 7.313], [4.328, 4.332, 3.588], [5.44, 0.144, 8.31], [8.949, 6.631, 9.299], [10.348, 2.914, 9.814], [3.746, 0.417, 1.907], [8.742, 2.527, 5.588], [6.549, 4.774, 9.691], [0.978, 5.31, 8.644]]}}, "structure_relaxed_by_dft": {"cubic_cell_side_angstrom": 10.656, "positions_angstrom": {"Al": [[7.69, 5.314, 6.86], [8.036, 0.007, 1.93], [7.555, 1.679, 10.3], [5.968, 2.733, 1.538]], "La": [[10.203, 7.804, 2.095], [1.42, 7.465, 5.603]], "O": [[7.309, 1.795, 5.333], [2.855, 9.236, 7.185], [5.924, 0.24, 6.778], [7.37, 1.606, 1.531], [0.367, 3.805, 8.64], [3.185, 0.915, 5.893], [8.667, 6.53, 7.726], [7.054, 9.258, 2.231], [8.469, 10.598, 0.161], [4.48, 9.648, 2.137], [9.066, 8.158, 10.007], [9.309, 10.132, 3.149], [9.455, 2.219, 4.155], [0.366, 1.304, 2.142], [10.519, 6.184, 9.538], [4.427, 7.462, 6.365], [3.813, 3.077, 4.494], [1.257, 0.641, 7.634], [1.913, 7.209, 3.233], [0.734, 1.742, 10.242], [3.101, 0.774, 3.332], [5.612, 3.921, 2.732], [5.494, 7.941, 3.995], [9.566, 1.651, 6.721], [9.293, 5.841, 2.124], [2.382, 5.202, 9.53], [4.65, 1.622, 1.367], [3.107, 4.818, 2.638], [0.319, 3.869, 2.896], [1.326, 2.144, 4.541], [5.081, 5.439, 10.031], [7.798, 5.813, 10.115], [6.597, 3.386, 10.595], [2.474, 0.188, 0.909], [1.011, 5.801, 1.348], [10.068, 3.846, 0.467], [5.286, 9.148, 8.424], [3.323, 6.742, 0.84], [6.786, 6.322, 5.754], [6.711, 4.543, 8.112], [8.932, 2.282, 9.446], [4.527, 5.587, 4.606], [3.883, 0.674, 8.384], [5.854, 10.568, 4.158], [7.994, 9.84, 5.444], [1.219, 6.016, 7.233], [10.003, 8.046, 4.454], [10.54, 10.048, 5.805], [3.573, 7.331, 8.901], [0.192, 9.891, 0.28], [9.719, 10.191, 8.404], [8.582, 4.051, 6.011], [6.374, 0.825, 9.356]], "Si": [[10.417, 4.786, 1.699], [2.433, 6.168, 2.08], [0.955, 0.664, 0.752], [2.895, 1.763, 4.562], [9.397, 9.544, 4.688], [6.77, 0.288, 5.437], [5.72, 9.288, 3.124], [9.512, 9.724, 9.936], [5.412, 6.817, 5.179], [0.207, 2.348, 3.402], [3.627, 6.141, 10.0], [10.394, 0.357, 7.15], [4.123, 8.273, 7.743], [2.779, 0.255, 7.29], [4.336, 4.332, 3.6], [5.438, 0.129, 8.311], [8.959, 6.632, 9.285], [10.335, 2.924, 9.819], [3.749, 0.429, 1.896], [8.736, 2.532, 5.598], [6.555, 4.789, 9.678], [0.978, 5.321, 8.684]]}}, "run_times": ["a learned potential's quench at 7 K/ps in LAMMPS, 4 melts to a run, 4 runs (400 to 402 atoms): 3,209 to 4,196 s each on 4 vCPUs (AMD EPYC, Intel Xeon).", "a learned potential's quench of 6 small cells in LAMMPS (81 atoms): 225 s on 4 vCPUs (AMD EPYC).", "r²SCAN relaxation, 6 runs (81 atoms): 45 to 60 s each on 16 vCPUs (AMD EPYC, Intel Xeon).", "r²SCAN single point, 6 runs (81 atoms): 5 to 12 s each on 16 vCPUs (AMD EPYC, Intel Xeon).", "HSE06 single point, 6 runs (81 atoms): 14 to 34 s each on 16 vCPUs (AMD EPYC, Intel Xeon)."]}